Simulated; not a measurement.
{"series": "Reactions with NH3 in the gas: protolysis, by its H–NH2, at a precursor's H", "what_changes": "the precursor, which may be a fragment of one or the product of its earlier exchanges, and may never have been made", "about": "These values are gathered from the members' own records, and the series may have further members that aren't given here. A pair of members is compared in the methods that have both. The methods disagree on it if two put it in opposite orders, each by more than any stated margin, and it's otherwise too close to tell if one is within that margin. Signs are counted likewise. A percentage is null where the mean size is within the margin. Agreement between methods doesn't show that they're right.", "quantities": [{"quantity": "the reaction's enthalpy at 298 K, in kJ/mol", "methods_and_checks": ["Single points in def2-TZVPD in PySCF, on ωB97X-D3(BJ) structures (or in a few cases ωB97X-V's) that the learned potential OrbMol-v2 proposed, with harmonic thermal terms. Each is one reaction of free molecules in the gas, which was listed by rule, and the pair may react faster in another way. Against measurements on small molecules, ωB97M-V missed three of our five marks. Its reaction enthalpies are off by 7 kJ/mol on average (8%) in 27 cases with no transition metal, which passed, and by 20 (24%) in 14 with one, which missed. Its 16 rates of abstraction are off threefold on average, which passed. Its 12 other rates are off twentyfold, and their changes between like cases by 106%, which missed. The worst are its only two of transition metals: Ti(NMe2)4 with NH3 is ten million times too slow, for no known reason, and Fe(CO)4 with H2, which changes spin, 20,000 times too fast. Its 20 activation energies are off by 7 kJ/mol (42%), which missed. In that order CCSD(T), which lacks that Ti case, is off by 6%, 16%, elevenfold, eightfold and 21%. Four more cases have no calculated rate. Nearly all the rates are of silanes and germanes, and none is of Mo, W, Ru, Rh or Ir, nor of an exchange between centres, a silylation, an addition to an oxo or a transfer of O."], "members": [{"member": "GeH(NH2)3 + NH3 → Ge(NH2)4 + H2", "ωB97M-V": -18.4, "PW6B95-D3(BJ)": -15.8, "PBE0-D3(BJ)": -14.2, "r²SCAN-D4": -21.3}, {"member": "GeH2(NH2)2 + NH3 → GeH(NH2)3 + H2", "ωB97M-V": -14.1, "PW6B95-D3(BJ)": -12.3, "PBE0-D3(BJ)": -10.1, "r²SCAN-D4": -17.0}, {"member": "GeH3NH2 + NH3 → GeH2(NH2)2 + H2", "ωB97M-V": -3.6, "PW6B95-D3(BJ)": -2.7, "PBE0-D3(BJ)": -0.3, "r²SCAN-D4": -6.6}, {"member": "MoH(NH2)Cp2 + NH3 → Mo(NH2)2Cp2 + H2 (Cp is cyclopentadienyl, C5H5)", "ωB97M-V": 60.2, "PW6B95-D3(BJ)": 55.0, "PBE0-D3(BJ)": 63.2, "r²SCAN-D4": 48.0}, {"member": "SiH(N(CH3)2)(NH2)2 + NH3 → Si(N(CH3)2)(NH2)3 + H2", "ωB97M-V": -60.0, "PW6B95-D3(BJ)": -57.0, "PBE0-D3(BJ)": -54.3, "r²SCAN-D4": -62.5}, {"member": "SiH2(N(CH3)2)(NH2) + NH3 → SiH(N(CH3)2)(NH2)2 + H2", "ωB97M-V": -61.9, "PW6B95-D3(BJ)": -59.4, "PBE0-D3(BJ)": -56.6, "r²SCAN-D4": -64.3}, {"member": "SiHCl2NH2 + NH3 → SiCl2(NH2)2 + H2", "ωB97M-V": -69.3, "PW6B95-D3(BJ)": -66.9, "PBE0-D3(BJ)": -64.2, "r²SCAN-D4": -72.3}, {"member": "SiHI2NH2 + NH3 → SiI2(NH2)2 + H2", "ωB97M-V": -66.1, "PW6B95-D3(BJ)": -63.3, "PBE0-D3(BJ)": -60.7, "r²SCAN-D4": -68.4}, {"member": "TaH(NH2)2Cp2 + NH3 → Ta(NH2)3Cp2 + H2 (Cp is cyclopentadienyl, C5H5)", "ωB97M-V": -4.7, "PW6B95-D3(BJ)": 1.7, "PBE0-D3(BJ)": -3.3, "r²SCAN-D4": -26.1}, {"member": "TaH2(NH2)Cp2 + NH3 → TaH(NH2)2Cp2 + H2 (Cp is cyclopentadienyl, C5H5)", "ωB97M-V": 17.5, "PW6B95-D3(BJ)": 14.4, "PBE0-D3(BJ)": 23.8, "r²SCAN-D4": 7.5}, {"member": "WH(NH2)Cp2 + NH3 → W(NH2)2Cp2 + H2 (Cp is cyclopentadienyl, C5H5)", "ωB97M-V": 45.9, "PW6B95-D3(BJ)": 42.7, "PBE0-D3(BJ)": 49.9, "r²SCAN-D4": 36.9}], "agreement": {"margin": 4.0, "all methods": {"on_each_member's_sign": {"agree": 9, "disagree": 0, "too_close_to_tell": 2}, "on_each_pair's_order": {"agree": 48, "disagree": 3, "too_close_to_tell": 4}}, "PW6B95-D3(BJ) against ωB97M-V": {"on_each_member's_sign": {"agree": 9, "disagree": 0, "too_close_to_tell": 2}, "on_each_pair's_order": {"agree": 50, "disagree": 0, "too_close_to_tell": 5}, "mean_difference": 0.991, "mean_absolute_difference_as_percent_of_the_mean_size": 8.0, "mean_absolute_difference_in_changes_between_members_as_percent_of_their_mean_size": 7.2}, "PBE0-D3(BJ) against ωB97M-V": {"on_each_member's_sign": {"agree": 9, "disagree": 0, "too_close_to_tell": 2}, "on_each_pair's_order": {"agree": 52, "disagree": 0, "too_close_to_tell": 3}, "mean_difference": 4.34, "mean_absolute_difference_as_percent_of_the_mean_size": 11.3, "mean_absolute_difference_in_changes_between_members_as_percent_of_their_mean_size": 3.1}, "r²SCAN-D4 against ωB97M-V": {"on_each_member's_sign": {"agree": 10, "disagree": 0, "too_close_to_tell": 1}, "on_each_pair's_order": {"agree": 50, "disagree": 2, "too_close_to_tell": 3}, "mean_difference": -6.51, "mean_absolute_difference_as_percent_of_the_mean_size": 17.0, "mean_absolute_difference_in_changes_between_members_as_percent_of_their_mean_size": 11.6}}}, {"quantity": "the enthalpy of the fastest path's highest saddle over the free reactants at 298 K, in kJ/mol", "methods_and_checks": ["Single points in def2-TZVPD in PySCF, on ωB97X-D3(BJ) structures (or in a few cases ωB97X-V's) that the learned potential OrbMol-v2 proposed, with harmonic thermal terms. Each is one reaction of free molecules in the gas, which was listed by rule, and the pair may react faster in another way. Against measurements on small molecules, ωB97M-V missed three of our five marks. Its reaction enthalpies are off by 7 kJ/mol on average (8%) in 27 cases with no transition metal, which passed, and by 20 (24%) in 14 with one, which missed. Its 16 rates of abstraction are off threefold on average, which passed. Its 12 other rates are off twentyfold, and their changes between like cases by 106%, which missed. The worst are its only two of transition metals: Ti(NMe2)4 with NH3 is ten million times too slow, for no known reason, and Fe(CO)4 with H2, which changes spin, 20,000 times too fast. Its 20 activation energies are off by 7 kJ/mol (42%), which missed. In that order CCSD(T), which lacks that Ti case, is off by 6%, 16%, elevenfold, eightfold and 21%. Four more cases have no calculated rate. Nearly all the rates are of silanes and germanes, and none is of Mo, W, Ru, Rh or Ir, nor of an exchange between centres, a silylation, an addition to an oxo or a transfer of O."], "members": [{"member": "GeH(NH2)3 + NH3 → Ge(NH2)4 + H2", "ωB97M-V": 153.8, "PW6B95-D3(BJ)": 155.8, "PBE0-D3(BJ)": 143.0, "r²SCAN-D4": 139.0}, {"member": "GeH2(NH2)2 + NH3 → GeH(NH2)3 + H2", "ωB97M-V": 158.0, "PW6B95-D3(BJ)": 158.9, "PBE0-D3(BJ)": 146.4, "r²SCAN-D4": 143.2}, {"member": "GeH3NH2 + NH3 → GeH2(NH2)2 + H2", "ωB97M-V": 177.4, "PW6B95-D3(BJ)": 177.0, "PBE0-D3(BJ)": 164.4, "r²SCAN-D4": 162.0}, {"member": "MoH(NH2)Cp2 + NH3 → Mo(NH2)2Cp2 + H2 (Cp is cyclopentadienyl, C5H5)", "ωB97M-V": 185.7, "PW6B95-D3(BJ)": 190.2, "PBE0-D3(BJ)": 175.2, "r²SCAN-D4": 158.8}, {"member": "SiH(N(CH3)2)(NH2)2 + NH3 → Si(N(CH3)2)(NH2)3 + H2", "ωB97M-V": 139.9, "PW6B95-D3(BJ)": 140.8, "PBE0-D3(BJ)": 129.7, "r²SCAN-D4": 126.5}, {"member": "SiH2(N(CH3)2)(NH2) + NH3 → SiH(N(CH3)2)(NH2)2 + H2", "ωB97M-V": 130.0, "PW6B95-D3(BJ)": 128.2, "PBE0-D3(BJ)": 116.6, "r²SCAN-D4": 115.3}, {"member": "SiHCl2NH2 + NH3 → SiCl2(NH2)2 + H2", "ωB97M-V": 125.2, "PW6B95-D3(BJ)": 124.4, "PBE0-D3(BJ)": 112.1, "r²SCAN-D4": 109.8}, {"member": "SiHI2NH2 + NH3 → SiI2(NH2)2 + H2", "ωB97M-V": 123.0, "PW6B95-D3(BJ)": 122.1, "PBE0-D3(BJ)": 109.6, "r²SCAN-D4": 108.6}, {"member": "TaH(NH2)2Cp2 + NH3 → Ta(NH2)3Cp2 + H2 (Cp is cyclopentadienyl, C5H5)", "ωB97M-V": 92.4, "PW6B95-D3(BJ)": 97.1, "PBE0-D3(BJ)": 83.0, "r²SCAN-D4": 71.2}, {"member": "TaH2(NH2)Cp2 + NH3 → TaH(NH2)2Cp2 + H2 (Cp is cyclopentadienyl, C5H5)", "ωB97M-V": 122.5, "PW6B95-D3(BJ)": 128.7, "PBE0-D3(BJ)": 116.1, "r²SCAN-D4": 100.1}, {"member": "WH(NH2)Cp2 + NH3 → W(NH2)2Cp2 + H2 (Cp is cyclopentadienyl, C5H5)", "ωB97M-V": 177.2, "PW6B95-D3(BJ)": 184.9, "PBE0-D3(BJ)": 169.0, "r²SCAN-D4": 152.8}], "agreement": {"margin": 4.0, "all methods": {"on_each_member's_sign": {"agree": 11, "disagree": 0}, "on_each_pair's_order": {"agree": 47, "disagree": 3, "too_close_to_tell": 5}}, "PW6B95-D3(BJ) against ωB97M-V": {"on_each_member's_sign": {"agree": 11, "disagree": 0}, "on_each_pair's_order": {"agree": 48, "disagree": 0, "too_close_to_tell": 7}, "mean_difference": 2.09, "mean_absolute_difference_as_percent_of_the_mean_size": 1.9, "mean_absolute_difference_in_changes_between_members_as_percent_of_their_mean_size": 11.0}, "PBE0-D3(BJ) against ωB97M-V": {"on_each_member's_sign": {"agree": 11, "disagree": 0}, "on_each_pair's_order": {"agree": 49, "disagree": 0, "too_close_to_tell": 6}, "mean_difference": -10.9, "mean_absolute_difference_as_percent_of_the_mean_size": 7.6, "mean_absolute_difference_in_changes_between_members_as_percent_of_their_mean_size": 7.8}, "r²SCAN-D4 against ωB97M-V": {"on_each_member's_sign": {"agree": 11, "disagree": 0}, "on_each_pair's_order": {"agree": 50, "disagree": 0, "too_close_to_tell": 5}, "mean_difference": -18.0, "mean_absolute_difference_as_percent_of_the_mean_size": 12.5, "mean_absolute_difference_in_changes_between_members_as_percent_of_their_mean_size": 15.4}}}]}